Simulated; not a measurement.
{"title": "Diffusion of Na through θ-TaN, as an interstitial", "series": ["Guests in θ-TaN, between the sites", "Na in conducting nitrides, between the sites"], "method": "Plane-wave PAW DFT in our DFT code, in a neutral periodic cell of the ideal crystal, of fixed size, at 0 K, with no zero-point energy or spin–orbit coupling. The learned potential PET-OMat-S 1.0 proposed starting structures, and gives none of the values. r²SCAN relaxed them with quicker settings: a 2×2×2 k-mesh, a smearing of 0.2 eV, coarser grids, larger cores for a host's late metals, and plane waves that fade out around 390 eV. r²SCAN's energies are single points at those structures, on a 6×6×6 mesh (interpolated from a coarser one) with that cutoff at 510 eV and a search for lower electronic and magnetic states, and are extrapolated from a smearing of 0.1 eV to none. PBEsol, RPBE and optB86b-vdW gave single points on the coarse mesh, with spin only where r²SCAN has moments and with those structures stretched to each one's own lattice, and take r²SCAN's correction for the mesh. Tantalum has 13 valence electrons.", "search": "The potential found 6 forms and tried 47 paths between them. r²SCAN then made 10 relaxations, screened the saddles that could matter by single points, and made 5 climbing-image elastic bands, from bent starts. No saddle's vibrations were calculated. Forms in which a whole row of Ta has shifted were set aside, with their lower paths, as only a periodic cell has them. The search lets the guest push out a host atom that stays near, but adds no other defect to the ideal crystal. This is diffusion through the perfect lattice, while in a real film grain boundaries are often much faster.", "definitions": "The migration barrier is the highest saddle of the lowest path found on which the guest can travel without end, over the defect's lowest form. The highest saddle over the guest's own element is the solution energy plus the barrier. The guest comes from body-centred cubic Na. A relaxation volume is by how much the defect would swell the crystal at a fixed shape (which the bulk modulus also assumes), and directions are on the conventional cell's three axes.", "known_errors": "Interstitials' barriers in compounds haven't been checked against measurements. In tests, a final mesh 1.6 times as dense moved 9 barriers by 0.01 eV on average (0.4% of their size, and 0.03 eV at most), and 21 vacancies' formation energies by 0.03 eV on average (1.4% of their size, and 0.13 eV at most). Cells of twice the size moved 14 barriers by 0.09 eV on average (3.0% of their size, and 0.39 eV at most), and 12 vacancies' formation energies by 0.07 eV on average (2.3% of their size, and 0.29 eV at most). VASP in our DFT code's place moved 7 barriers by 0.01 eV on average (0.3% of their size, and 0.02 eV at most), and 4 vacancies' formation energies by 0.01 eV on average (0.3% of their size, and 0.02 eV at most). The search can miss a lower path or form. Of 53 routes that a test searched again, twice as hard and with other potentials, 4 ended with a saddle or a resting form over 0.1 eV lower, and 2 with one that much higher, by up to 23% of the barrier. ", "host": {"name": "θ-TaN", "structure": "WC type", "space_group": "P-6m2 (187)", "r²SCAN lattice constants, Å": [2.936, 2.936, 2.885], "r²SCAN bulk modulus, GPa": 357, "supercell": "128 sites, at least 11.54 Å from their images", "formation energy, eV per atom": {"r²SCAN": -1.33, "PBEsol": -1.33, "RPBE": -0.94, "optB86b-vdW": -1.33}, "r²SCAN mean Bader charges, e": {"Ta": 1.66, "N": -1.66}, "r²SCAN chemical potentials, in eV from the pure elements'": {"Ta-rich": {"Ta": 0.0, "N": -2.65}, "N-rich": {"Ta": -2.65, "N": 0.0}}}, "values": {"migration barrier, eV": {"r²SCAN": 2.92, "PBEsol": 2.96, "RPBE": 2.72, "optB86b-vdW": 2.92}, "solution energy, eV": {"r²SCAN": 11.03, "PBEsol": 11.04, "RPBE": 11.07, "optB86b-vdW": 10.81}, "highest saddle over the guest's own element, eV": {"r²SCAN": 13.96, "PBEsol": 14.0, "RPBE": 13.79, "optB86b-vdW": 13.73}, "directions": "That barrier is for travel along [0 0 1] or any equivalent.", "migration barrier in all three dimensions, eV": {"r²SCAN": 3.24, "PBEsol": 3.13, "RPBE": 2.72, "optB86b-vdW": 3.08}, "agreement": "r²SCAN, PBEsol, RPBE and optB86b-vdW put the migration barrier from 2.72 to 2.96 eV, a spread of 8% of r²SCAN's value."}, "rates": {"about": "Each is log₁₀ of a rate in s⁻¹, as ν exp(−E/kT) with that functional's energy. ν is 8.5 THz, the frequency in a sine-shaped well of the limiting hop's r²SCAN height, length and mass. That leaves out the entropy and the number of equivalent hops, which can add two or more decades, and an error of 0.1 eV is 0.75 decades at 400 °C.", "one interstitial's passages over the highest saddle": {"100 °C": {"r²SCAN": -26.5, "PBEsol": -27.0, "RPBE": -23.9, "optB86b-vdW": -26.5}, "400 °C": {"r²SCAN": -8.9, "PBEsol": -9.2, "RPBE": -7.5, "optB86b-vdW": -8.9}, "800 °C": {"r²SCAN": -0.8, "PBEsol": -1.0, "RPBE": 0.1, "optB86b-vdW": -0.8}}}, "the lowest form, in r²SCAN": {"form": "The guest lies off the sites, 1.7 Å from the nearest.", "guest's nearest atoms' distances, Å": {"N": [1.89, 1.89, 1.89], "Ta": [2.34, 2.34, 2.34, 2.34, 2.34, 2.34]}, "guest's Bader charge, e": 0.67, "guest's Bader volume, Å³": 4.3, "guest's moment, μB": 0.0, "relaxation volume, Å³": 13.5, "atoms around the guest (x y z from it, Å)": "N -1.64 0.95 0.00; N 0.00 -1.89 0.00; N 1.64 0.95 0.00; Ta -1.55 -0.90 1.51; Ta -1.55 -0.90 -1.51; Ta 1.55 -0.90 1.51; Ta 1.55 -0.90 -1.51; Ta 0.00 1.79 1.51; Ta 0.00 1.79 -1.51; N -1.48 0.86 2.90; N 0.00 -1.71 2.90; N 1.48 0.86 2.90; N -1.48 0.86 -2.90; N 1.48 0.86 -2.90; N 0.00 -1.71 -2.90; N 0.00 3.41 0.00; N -2.96 -1.71 0.00; N 2.96 -1.71 0.00"}, "the highest saddle, in r²SCAN": {"on a hop in which": "the guest moves 2.88 Å", "guest's nearest atoms' distances, Å": {"Ta": [2.08, 2.08, 2.08], "N": [2.23, 2.23, 2.23, 2.23, 2.24, 2.24]}, "guest's Bader charge, e": 0.74, "guest's Bader volume, Å³": 4.7, "guest's moment, μB": 0.0, "relaxation volume, Å³": 15.1, "atoms around the guest (x y z from it, Å)": "Ta 0.00 2.08 0.00; Ta 1.80 -1.04 0.00; Ta -1.80 -1.04 0.00; N 1.49 0.86 1.43; N 1.49 0.86 -1.43; N -1.49 0.86 1.43; N -1.49 0.86 -1.43; N 0.00 -1.72 -1.42; N 0.00 -1.72 1.42; Ta 0.00 1.70 2.88; Ta 0.00 1.70 -2.88; Ta 1.47 -0.85 2.88; Ta 1.47 -0.85 -2.88; Ta -1.47 -0.85 2.88; Ta -1.47 -0.85 -2.88; Ta 2.95 1.70 0.00; Ta -2.95 1.70 0.00; Ta 0.00 -3.41 0.00"}, "path": {"about": "Energies here are r²SCAN's with the quicker settings, over form A, which is the lowest with the final ones. These hops can be repeated without end, and each round advances the guest by 2.88 Å along [0 0 1] on average.", "forms": {"A": {"energy, eV": 0.0, "form": "The guest lies off the sites, 1.7 Å from the nearest."}}, "hops": [{"from": "A", "to": "A", "in which": "the guest moves 2.88 Å", "top, eV": 2.84}]}, "run_times": ["r²SCAN relaxation of the perfect supercell, in our DFT code (128 atoms): 56 s on 16 vCPUs (AMD EPYC).", "r²SCAN single points at the full cutoff, on the fine mesh with a search for lower electronic states, and on the coarse mesh, in our DFT code, 2 runs (128 to 129 atoms): 532 to 2,368 s each on 16 vCPUs (AMD EPYC, Intel Xeon).", "single points in PBEsol, RPBE, optB86b-vdW, in our DFT code, 2 runs (128 to 129 atoms): 117 to 1,431 s each on 8 vCPUs (AMD EPYC).", "relaxations of a reference crystal or molecule in each functional, in our DFT code, 8 runs (1 to 2 atoms): 5 to 23 s each on 8 vCPUs (AMD EPYC).", "a search for forms and paths with the learned potential PET-OMat-S 1.0, which only proposes structures (129 atoms): 1,167 s on 8 vCPUs (Intel Xeon).", "a stretch of the search for the lowest path, which is many r²SCAN relaxations and elastic bands, in our DFT code, 2 runs (129 atoms): 428 to 2,632 s each on 16 vCPUs (AMD EPYC, Intel Xeon).", "r²SCAN single points at the full cutoff, on the fine mesh with a search for lower electronic states, and on the coarse mesh, in our DFT code, 2 runs (129 atoms): 525 to 909 s each on 32 vCPUs (AMD EPYC)."]}